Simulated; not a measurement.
{"reaction": "Pt(CH3)2(cod) + AlCl3 → Pt(CH3)(cod)Cl + Al(CH3)Cl2", "what": "Exchange of ligands in the gas: CH3 on Pt changes places with Cl on the Al of AlCl3.", "abbreviations": {"cod": "1,5-cyclooctadiene, C8H12"}, "about": "One reaction of two uncharged molecules in the gas. The first is a precursor for atomic layer or chemical vapour deposition, a fragment of one or the product of its earlier exchanges, and the other a co-reactant, etchant, by-product or radical that it may meet. Such reactions run where doses overlap, and are only analogues of those on a surface. The reaction was listed by rule, so the same pair may react faster in another way, and its molecules may never have been made. Each is taken as a monomer, though some, such as BH3 and many of Al's, dimerise. Formulas show which atoms are joined, and no multiple bonds.", "method": {"program": "PySCF 2.15.1, in Gaussian basis sets with density fitting. Elements beyond Kr have scalar-relativistic core potentials, and lighter ones no relativity.", "search": "The learned potential OrbMol-v2 searched each molecule's shapes, conformers and spins. It sought the path from random guesses with the bonds half made, and by drawing the free molecules together, and followed each saddle down on both sides. Isomers of one complex are taken to interconvert freely.", "structures": "The lowest few forms of each molecule and the lowest path's saddles were relaxed in ωB97X-D3(BJ), in def2-TZVP with def2-SVP on C and H. So were that path's intermediates, and the reactants' complex and the deepest one where the potential binds them by over 34 kJ/mol, in one whole spin. That functional also gave the harmonic vibrations (by finite differences), the dipoles, the Mayer bond orders and the Hirshfeld charges, whose free atoms are spherical, spin-restricted Hartree–Fock ones.", "energies": "Single points on those structures in def2-TZVPD, with no counterpoise correction. ωB97M-V is the main method, and each molecule has the spin that is lowest in it. Open shells are unrestricted, and so is a singlet saddle, pair's complex or molecule with a partly filled d shell, where ωB97X-D3(BJ) finds that lower. Those states were tested for stability only in that functional, from which the others start. The d⁰ molecules of Cr, Ru and Os were tested too, unless a doubt says otherwise, but are taken as open shells only where all four functionals prefer that by 8 kJ/mol or more, since exact exchange favours it. Other singlet molecules are restricted and untested. r²SCAN has no exact exchange, and usually puts barriers too low. Spin–orbit coupling is left out, but for the levels of free O, OH and halogen atoms, which are from separate first-order PBE0 runs in our DFT code.", "thermal_terms": "Ideal gases at 1 bar, of rigid rotors with unscaled harmonic vibrations, each in one conformer. The entropy of modes under about 100 cm⁻¹ is damped by Grimme's formula. All the methods share these terms.", "rates": "Transition-state theory from the free reactants over each saddle, with Eckart's tunnelling. That is in series with their meeting, as hard spheres 5 Å across, and with the products' parting, by detailed balance with such a meeting (or for a single product, with its falling apart at kT/h). They're forward rates, in the limit of high pressure, with any complex in a steady state. An error of 10 kJ/mol changes one eightfold at 300 °C. The shared entropies' error can be tenfold too, and isn't in the spread."}, "known_errors": ["Against measurements on small molecules, ωB97M-V missed three of our five marks. Its reaction enthalpies are off by 7 kJ/mol on average (8%) in 27 cases with no transition metal, which passed, and by 20 (24%) in 14 with one, which missed. Its 16 rates of abstraction are off threefold on average, which passed. Its 12 other rates are off twentyfold, and their changes between like cases by 106%, which missed. The worst are its only two of transition metals: Ti(NMe2)4 with NH3 is ten million times too slow, for no known reason, and Fe(CO)4 with H2, which changes spin, 20,000 times too fast. Its 20 activation energies are off by 7 kJ/mol (42%), which missed. In that order CCSD(T), which lacks that Ti case, is off by 6%, 16%, elevenfold, eightfold and 21%. Four more cases have no calculated rate. Nearly all the rates are of silanes and germanes, and none is of Mo, W, Ru, Rh or Ir, nor of an exchange between centres, a silylation, an addition to an oxo or a transfer of O.", "In 47 random cases with a rate, most of them small, a separate search from other random starts gave one over ten times higher in 1 (2%), by 300,000 times, and over ten times lower in 2.", "DFT refines only the potential's lowest saddle for a stage, unless that fails. "], "molecules": {"Pt(CH3)2(cod)": {"spin": "singlet", "reacting_bonds": ["Pt–C 2.06 Å, order 0.93"], "charges_e": ["Pt +0.36"], "dipole_D": 3.82, "symmetry_number": 2}, "AlCl3": {"spin": "singlet", "reacting_bonds": ["Al–Cl 2.07 Å, order 1.27"], "charges_e": ["Al +0.54"], "dipole_D": 0.0, "symmetry_number": 6}, "Pt(CH3)(cod)Cl": {"spin": "singlet", "reacting_bonds": ["Pt–Cl 2.31 Å, order 0.78"], "charges_e": ["Pt +0.39"], "dipole_D": 6.58, "symmetry_number": 1}, "Al(CH3)Cl2": {"spin": "singlet", "reacting_bonds": ["Al–C 1.93 Å, order 1.13"], "charges_e": ["Al +0.56"], "dipole_D": 2.13, "symmetry_number": 2}}, "reaction_enthalpy_at_298_K_kJ_mol": {"ωB97M-V": 15.5, "PW6B95-D3(BJ)": 12.8, "PBE0-D3(BJ)": 12.8, "r²SCAN-D4": 16.4, "range": "3.6 kJ/mol, 25% of their mean size", "signs": "agree"}, "of_which_zero_point_kJ_mol": -1.2, "reaction_entropy_at_298_K_J_mol_K": 23.3, "ωB97M-V_reaction_free_energy_at_1_bar_kJ_mol": {"100 °C": 7.2, "200 °C": 5.5, "300 °C": 3.8, "400 °C": 2.2}, "paths": [{"whole_spin": "singlet", "tries": 176, "path": "The lowest found. A lower one may exist.", "stages": [{"saddle_between": "an intermediate with both the old and the new bonds and the products' complex, by descents in DFT", "imaginary_mode_cm-1": "68i", "enthalpy_over_the_free_reactants_at_298_K_kJ_mol": {"ωB97M-V": -67.0, "PBE0-D3(BJ)": -68.1, "r²SCAN-D4": -59.5, "range": "8.6 kJ/mol, 13% of their mean size", "signs": "agree"}, "of_which_zero_point_kJ_mol": 4.3, "entropy_at_298_K_J_mol_K": -189.8, "parting": ["Pt–C 2.80 Å, order 0.20", "Al–Cl 2.24 Å, order 0.75"], "forming": ["Pt–Cl 2.48 Å, order 0.40", "Al–C 1.97 Å, order 0.93"], "charge_on_the_first_reactants_atoms_e": 0.34, "structure_Å": "Pt 0.00 0.00 0.00; C 1.16 1.59 -0.53; H 0.84 2.46 0.06; H 1.02 1.81 -1.59; H 2.23 1.42 -0.33; C -2.05 1.90 0.06; H -3.05 2.14 0.48; H -1.57 2.85 -0.22; H -1.49 1.49 0.92; C 1.62 -0.93 0.94; H 2.54 -0.57 0.46; C 0.98 -0.01 1.84; H 1.49 0.95 1.98; C 0.07 -0.39 2.98; H -0.48 0.51 3.27; H 0.68 -0.67 3.87; C -0.92 -1.51 2.64; H -0.48 -2.50 2.83; H -1.79 -1.44 3.32; C -1.43 -1.45 1.22; H -2.41 -1.00 1.05; C -0.90 -2.15 0.16; H -1.52 -2.22 -0.74; C 0.34 -3.01 0.18; H 0.08 -4.03 0.53; H 0.68 -3.12 -0.86; C 1.50 -2.45 1.02; H 1.40 -2.74 2.08; H 2.44 -2.89 0.67; Al -2.55 0.91 -1.57; Cl -3.93 -0.68 -1.15; Cl -0.73 -0.12 -2.36; Cl -3.23 2.22 -3.09"}], "lowest_complexes_found": [{"what": "the reactants' complex", "enthalpy_over_the_free_reactants_at_298_K_kJ_mol": {"ωB97M-V": -104.5, "PW6B95-D3(BJ)": -111.8, "PBE0-D3(BJ)": -103.1, "r²SCAN-D4": -94.5, "range": "17.3 kJ/mol, 17% of their mean size", "signs": "agree"}, "entropy_at_298_K_J_mol_K": -177.3, "parting": ["Pt–C 2.05 Å, order 0.98", "Al–Cl 2.14 Å, order 1.03"], "forming": ["Pt–Cl 3.59 Å, order 0.03", "Al–C 2.76 Å, order 0.14"], "other_bonds_between_the_two": ["Pt–Al 2.53 Å, order 0.51"], "charge_on_the_first_reactants_atoms_e": 0.41}, {"what": "the products' complex", "enthalpy_over_the_free_reactants_at_298_K_kJ_mol": {"ωB97M-V": -102.2, "PW6B95-D3(BJ)": -104.1, "PBE0-D3(BJ)": -102.2, "r²SCAN-D4": -93.5, "range": "10.6 kJ/mol, 11% of their mean size", "signs": "agree"}, "entropy_at_298_K_J_mol_K": -164.3, "parting": ["Pt–C 5.10 Å, order 0.00", "Al–Cl 2.29 Å, order 0.67"], "forming": ["Pt–Cl 2.40 Å, order 0.44", "Al–C 1.94 Å, order 1.11"], "other_bonds_between_the_two": ["Pt–Cl 3.13 Å, order 0.17"], "charge_on_the_first_reactants_atoms_e": 0.27}]}], "rates": {"°C": [100, 200, 300, 400], "log10_rate_constant_cm3_per_molecule_and_s": {"ωB97M-V": [-10.7, -10.3, -10.4, -11.1], "PBE0-D3(BJ)": [-10.4, -10.1, -10.3, -11.0], "r²SCAN-D4": [-10.8, -10.5, -10.9, -11.6], "range": [0.4, 0.4, 0.6, 0.6]}, "ωB97M-V_log10_chance_per_collision": [-1.0, -0.7, -0.9, -1.5], "ωB97M-V_limited_at_300_°C_by": "a saddle", "ωB97M-V_tunnelling_factor_at_the_highest_saddle": [1.0, 1.0, 1.0, 1.0]}, "doubts": ["Some of these results are doubtful; see the notes after them."], "notes_on_the_results": {"doubts": ["The singlet saddle didn't converge in PW6B95-D3(BJ).", "In DFT the singlet path stops at an intermediate, and the rest of the way wasn't followed, so a higher saddle may have been missed.", "Its highest saddle lies below the free reactants in electronic energy, where transition-state theory overstates the rate. No barrier was sought on the way into the complex before it."]}, "run_times": ["search over shapes, conformers and spins, with the learned potential OrbMol-v2, 2 runs (26 to 29 atoms): 125 to 180 s each on 16 vCPUs (AMD EPYC).", "ωB97X-D3(BJ) relaxations and vibrations, and single points in four functionals, in PySCF, 2 runs (26 to 29 atoms): 2,224 to 2,460 s each on 8 vCPUs (AMD EPYC).", "search over shapes, conformers and spins, with the learned potential OrbMol-v2, 2 runs (4 to 7 atoms): 13 to 21 s each on 4 vCPUs (AMD EPYC).", "ωB97X-D3(BJ) relaxations and vibrations, and single points in four functionals, in PySCF, 2 runs (4 to 7 atoms): 68 to 96 s each on 4 vCPUs (AMD EPYC).", "search for a reaction's path, with the learned potential OrbMol-v2, 2 runs (33 atoms): 1,084 to 1,309 s each on 16 vCPUs (Intel Xeon).", "ωB97X-D3(BJ) saddle search and vibrations, and single points in four functionals, in PySCF (33 atoms): 21,360 s on 16 vCPUs (AMD EPYC).", "ωB97X-D3(BJ) relaxation of a complex, its vibrations, and single points in four functionals, in PySCF, 2 runs (33 atoms): 6,254 to 6,570 s each on 16 vCPUs (AMD EPYC)."]}